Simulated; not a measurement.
{"material": "P6₃/mmc C(0001) on F-43m CdSe(110)", "family": "metals on semiconductors and insulators", "design": {"substrate": "CdSe F-43m", "film": "C P6_3/mmc", "fit": 1}, "method": "One abrupt interface between two stoichiometric slabs in vacuum, at 0 K, with the film strained to the substrate. Indices are on the axes of each space group's standard setting. Each crystal was relaxed beforehand in r²SCAN+rVV10 in VASP. The learned potential PET-MAD ranked its faces and endings, and with D3 chose the arrangement, and but for magnetic metals and some other magnets set the film's thinning and inner displacements and each slab's far face, which DFT holds as they are. r²SCAN+rVV10 in our DFT code (PAW, 480 eV, dipole correction) relaxed up to 6 Å on each side of the interface, and the same atoms of each slab alone, for up to three pairs of endings. The values are those of the pair with the highest work of separation less the cost of its two cuts, which is the potential's less what the bare slabs gain in DFT. Band edges are those of the unstrained bulk crystals in HSE06, plus any spin–orbit shift from r²SCAN in VASP, lined up by the atoms' potentials in each slab's middle, and followed to the interface along any field there.", "check_against_measurements": {"summary": "The barriers were compared with published measurements on 249 pairs, whatever face was measured and with a pair's two barriers related by its measured gap, and were 0.45 eV off for electrons and 0.53 for holes (root mean square), with the largest misses on wide gaps. Their differences between two substrates under one metal beat predicting none, though for electrons only narrowly without the gaps of over 5 eV, but those between two metals on one substrate didn't: they were 0.44 eV off against 0.38, though 70% of those measured at 0.2 eV or more had the right sign. The works were compared with those of 62 pairs, mostly from liquid drops on ceramics or glass and then raised by 28% (the median by which the solid metals' calculated surface energies exceed their liquids' measured surface tensions), and were 0.76 J/m² too high on average, most of all on nitrides, SiC and diamond, and their differences were worse than predicting none (1.04 against 0.54 J/m²). The dipole is unchecked. Where two metals' barriers were calculated to differ by 0.65 eV or more, the measured difference was typically a third of that, so a ranking of metals is the calculation's, and may not hold in real contacts. The 25 electron barriers that were calculated at 0.6 eV or less, with 1.5 eV or more for holes, were 0.5 eV too low on average. About a fifth of the library was added after this comparison: most of its magnets, ordered alloys and semimetals, every crystal of over 24 atoms, and those with Pr, Nd or a noble gas. Eleven electron barriers with those metals, seven of them Cr's, were then 0.77 eV off, or 0.43 without Cr on BN, which was 2.2 eV too low. Three more were stopped unfinished.", "properties": {"electron barrier": {"bar": "missed, with an error in a change of substrate of 0.63 eV, against a bar of 0.40 and 1.31 for predicting no change", "least_change_taken_as_resolved": "0.65 eV"}, "hole barrier": {"bar": "missed, with an error in a change of substrate of 0.80 eV, against a bar of 0.40 and 1.71 for predicting no change", "least_change_taken_as_resolved": "0.8 eV"}}, "failed": {"a barrier's change between two metals on one substrate": "an error of 0.44 eV, against a bar of 0.40 and 0.38 for predicting no change", "work of separation": "an error in a change of 1.04 J/m², against a bar of 0.45 and 0.54 for predicting no change"}}, "known_limit": "Against measurements of liquid metals on crystals with a gap, this method's works of separation did worse than predicting no change. They are those of ideal, clean faces, and can be many times the measured ones, above all on diamond, SiC and nitrides. Our DFT code often warns that a k-mesh, which is shifted off Γ, lacks the crystal's symmetry. For 107 bulk crystals with that warning, the HSE06 gaps were within 0.1 eV of VASP's. Its effect on the slabs is untested.", "warnings": ["Nothing tests how far the two crystals would react in time, or whether this interface could be grown. Other faces, endings or oxygen contents can give very different values."], "caution": "Some of these results are doubtful; see the notes after them.", "substrate": {"formula": "CdSe", "space_group": "F-43m", "lattice_lengths_A": [6.111, 6.111, 6.111], "face": "(110)", "cells_in_the_ending": 1, "outer_planes_before_relaxing": "CdSe, CdSe at 2.2 Å", "on_the_relaxed_bare_face": "each element's outermost atom lies at a depth of 0.0 Å for Se and 0.7 Å for Cd", "hse06_gap_eV": 1.39, "r2scan_rvv10_gap_without_spin_orbit_coupling_eV": 1.01, "spin_orbit_coupling_included": true, "bare_ionisation_energy_eV": 6.18, "bare_electron_affinity_eV": 4.79}, "film": {"formula": "C", "space_group": "P6_3/mmc", "lattice_lengths_A": [2.456, 2.456, 6.64], "face": "(0001)", "cells_in_the_ending": 1, "outer_planes_before_relaxing": "C₂, C₂ at 3.3 Å", "note": "The lattice lengths are the unstrained crystal's, and the bare levels the strained film's.", "bare_work_function_eV": 4.34}, "fit": "10 cells of C(0001) on 2 of CdSe(110), with [1-100] along [1-10], in 52.8 Å² and 124 atoms; the film is strained by +1.6% and −0.5% in the plane and +0.3% along its normal", "values": {"electron_barrier_eV": -0.06, "hole_barrier_eV": 1.45, "work_of_separation_J_per_m2": 0.22, "shortest_distance_across_A": 3.46, "interface_dipole_eV": -0.39}, "standard_errors": {"electron_barrier_eV": 0.2, "hole_barrier_eV": 0.2, "interface_dipole_eV": 0.2}, "definitions": {"electron_barrier_eV": "The substrate's conduction edge less the Fermi level.", "hole_barrier_eV": "The Fermi level less the substrate's valence edge.", "work_of_separation_J_per_m2": "The energy to part the interface into two relaxed slabs, with the film still strained.", "shortest_distance_across_A": "The shortest distance between an atom of the substrate and one of the film.", "interface_dipole_eV": "How far joining raises the film's levels against the substrate's, from where a common vacuum level puts them.", "standard_errors": "Rough allowances for tied endings, a field in a slab, charge in r²SCAN's bands or a semimetal's gap on the k-mesh. They aren't statistical, and leave out the method's own error."}, "search": ["the learned potential PET-MAD, with D3's dispersion, relaxed 32 placings, and has a work of separation of 0.18 J/m² for this one", "CdSe ends, before relaxing and in one cell of its face, in CdSe, CdSe at 2.2 Å", "C ends, before relaxing and in one cell of its face, in C₂, C₂ at 3.3 Å"], "other_endings": [], "bonding": "shortest distance across 3.46 Å (C–Se, the film's atom first); contacts within 1.17 times their covalent radii and 0.7 Å of both atoms' shortest: none", "structure": {"cell_A": [[4.321, 0.0, 0.0], [0.0, 12.222, 0.0], [0.0, 0.0, 50.4]], "symbols": "Cd Se Cd Se Cd Se Cd Se Cd Se Cd Se Cd Se Cd Se Cd Se Cd Se Cd Se Cd Se Cd Se Cd Se Cd Se Cd Se Cd Se Cd Se Cd Se Cd Se Cd Se Cd Se C C C C C C C C C C C C C C C C C C C C C C C C C C C C C C C C C C C C C C C C C C C C C C C C C C C C C C C C C C C C C C C C C C C C C C C C C C C C C C C C", "substrate_atoms": 44, "positions_from_the_learned_potential_A": [[0.0, 0.48, 8.02], [2.17, 1.69, 7.29], [2.17, 3.07, 9.51], [0.0, 4.6, 9.68], [0.01, 0.04, 11.84], [2.16, 1.57, 11.75], [2.16, 3.06, 13.94], [0.0, 4.58, 13.94], [0.0, 0.0, 16.11], [2.16, 1.53, 16.11], [2.16, 3.06, 18.27], [0.0, 4.58, 18.27], [0.0, 0.0, 20.43], [2.16, 1.53, 20.43], [2.16, 3.06, 22.59], [0.0, 4.58, 22.59], [4.32, 0.06, 24.68], [2.15, 1.59, 24.79], [2.14, 3.08, 27.03], [4.3, 4.61, 26.86], [4.3, 0.49, 28.45], [2.14, 1.66, 29.23], [0.0, 6.59, 8.02], [2.17, 7.8, 7.29], [2.17, 9.18, 9.51], [0.0, 10.71, 9.68], [0.01, 6.15, 11.84], [2.16, 7.68, 11.75], [2.16, 9.17, 13.94], [0.0, 10.69, 13.94], [0.0, 6.11, 16.11], [2.16, 7.64, 16.11], [2.16, 9.17, 18.27], [0.0, 10.69, 18.27], [0.0, 6.11, 20.43], [2.16, 7.64, 20.43], [2.16, 9.17, 22.59], [0.0, 10.69, 22.59], [4.32, 6.15, 24.69], [2.16, 7.68, 24.78], [2.14, 9.19, 27.0], [4.3, 10.71, 26.83], [4.29, 6.62, 28.48], [2.13, 7.81, 29.22], [0.54, 8.96, 43.11], [1.97, 8.96, 43.11], [0.6, 8.97, 39.61], [1.32, 10.2, 39.61], [0.55, 8.98, 36.13], [1.99, 8.98, 36.13], [0.59, 8.97, 32.68], [1.31, 10.19, 32.67], [0.54, 11.41, 43.11], [1.97, 11.41, 43.11], [0.6, 11.42, 39.61], [1.32, 0.42, 39.61], [0.55, 11.42, 36.13], [1.99, 11.42, 36.13], [0.59, 11.41, 32.66], [1.31, 0.42, 32.67], [2.7, 10.19, 43.11], [4.13, 10.19, 43.11], [2.76, 10.2, 39.61], [3.48, 11.42, 39.61], [2.71, 10.2, 36.13], [4.15, 10.2, 36.13], [2.75, 10.19, 32.67], [3.47, 11.41, 32.66], [0.54, 1.63, 43.11], [1.97, 1.63, 43.11], [0.6, 1.64, 39.61], [1.32, 2.86, 39.61], [0.55, 1.65, 36.13], [1.99, 1.65, 36.13], [0.59, 1.64, 32.67], [1.31, 2.86, 32.67], [2.7, 0.41, 43.11], [4.13, 0.41, 43.11], [2.76, 0.42, 39.61], [3.48, 1.64, 39.61], [2.71, 0.42, 36.13], [4.15, 0.42, 36.13], [2.75, 0.41, 32.67], [3.47, 1.64, 32.68], [0.54, 4.08, 43.11], [1.97, 4.08, 43.11], [0.6, 4.09, 39.61], [1.32, 5.31, 39.61], [0.55, 4.09, 36.13], [1.99, 4.09, 36.13], [0.59, 4.08, 32.67], [1.31, 5.3, 32.67], [2.7, 2.85, 43.11], [4.13, 2.85, 43.11], [2.76, 2.86, 39.61], [3.48, 4.09, 39.61], [2.71, 2.87, 36.13], [4.15, 2.87, 36.13], [2.75, 2.86, 32.67], [3.47, 4.08, 32.67], [0.54, 6.52, 43.11], [1.97, 6.52, 43.11], [0.6, 6.53, 39.61], [1.32, 7.75, 39.61], [0.55, 6.54, 36.13], [1.99, 6.54, 36.13], [0.59, 6.53, 32.68], [1.31, 7.75, 32.69], [2.7, 5.3, 43.11], [4.13, 5.3, 43.11], [2.76, 5.31, 39.61], [3.48, 6.53, 39.61], [2.71, 5.31, 36.13], [4.15, 5.31, 36.13], [2.75, 5.3, 32.67], [3.47, 6.53, 32.68], [2.7, 7.74, 43.11], [4.13, 7.74, 43.11], [2.76, 7.75, 39.61], [3.48, 8.97, 39.61], [2.71, 7.76, 36.13], [4.15, 7.76, 36.13], [2.75, 7.75, 32.69], [3.47, 8.97, 32.68]], "relaxed_positions_A": [[0.0, 0.48, 8.02], [2.17, 1.69, 7.29], [2.17, 3.07, 9.51], [0.0, 4.6, 9.68], [0.01, 0.04, 11.84], [2.16, 1.57, 11.75], [2.16, 3.06, 13.94], [0.0, 4.58, 13.94], [0.0, 0.0, 16.11], [2.16, 1.53, 16.11], [2.16, 3.06, 18.27], [0.0, 4.58, 18.27], [0.0, 0.0, 20.43], [2.16, 1.53, 20.43], [2.16, 3.06, 22.59], [0.0, 4.58, 22.59], [4.32, 0.04, 24.71], [2.16, 1.57, 24.79], [2.16, 3.06, 27.03], [4.32, 4.6, 26.9], [4.32, 0.44, 28.59], [2.16, 1.68, 29.26], [0.0, 6.59, 8.02], [2.17, 7.8, 7.29], [2.17, 9.18, 9.51], [0.0, 10.71, 9.68], [0.01, 6.15, 11.84], [2.16, 7.68, 11.75], [2.16, 9.17, 13.94], [0.0, 10.69, 13.94], [0.0, 6.11, 16.11], [2.16, 7.64, 16.11], [2.16, 9.17, 18.27], [0.0, 10.69, 18.27], [0.0, 6.11, 20.43], [2.16, 7.64, 20.43], [2.16, 9.17, 22.59], [0.0, 10.69, 22.59], [4.32, 6.14, 24.72], [2.16, 7.68, 24.78], [2.16, 9.17, 27.02], [4.32, 10.71, 26.88], [4.32, 6.57, 28.6], [2.16, 7.81, 29.27], [0.4, 8.96, 42.92], [1.84, 8.96, 42.92], [0.46, 8.97, 39.42], [1.19, 10.19, 39.42], [0.58, 8.96, 36.06], [2.01, 8.96, 36.05], [0.55, 8.97, 32.67], [1.27, 10.19, 32.65], [0.4, 11.4, 42.92], [1.84, 11.4, 42.92], [0.46, 11.41, 39.42], [1.19, 0.41, 39.42], [0.58, 11.41, 36.05], [2.01, 11.41, 36.05], [0.55, 11.41, 32.65], [1.27, 0.41, 32.66], [2.56, 10.18, 42.92], [4.0, 10.18, 42.92], [2.62, 10.19, 39.42], [3.35, 11.41, 39.42], [2.74, 10.19, 36.05], [4.17, 10.19, 36.05], [2.71, 10.19, 32.65], [3.43, 11.41, 32.65], [0.4, 1.62, 42.92], [1.84, 1.62, 42.92], [0.46, 1.63, 39.42], [1.19, 2.85, 39.42], [0.57, 1.63, 36.05], [2.01, 1.63, 36.05], [0.55, 1.64, 32.67], [1.27, 2.86, 32.67], [2.56, 0.4, 42.92], [4.0, 0.4, 42.92], [2.62, 0.41, 39.42], [3.35, 1.63, 39.42], [2.73, 0.41, 36.05], [4.17, 0.41, 36.05], [2.71, 0.41, 32.66], [3.43, 1.64, 32.67], [0.4, 4.07, 42.92], [1.84, 4.07, 42.92], [0.46, 4.08, 39.42], [1.19, 5.3, 39.42], [0.58, 4.08, 36.05], [2.01, 4.08, 36.05], [0.55, 4.08, 32.66], [1.27, 5.3, 32.66], [2.56, 2.85, 42.92], [4.0, 2.85, 42.92], [2.62, 2.85, 39.42], [3.35, 4.08, 39.42], [2.74, 2.85, 36.05], [4.17, 2.85, 36.05], [2.71, 2.86, 32.67], [3.43, 4.08, 32.66], [0.4, 6.51, 42.92], [1.84, 6.51, 42.92], [0.46, 6.52, 39.42], [1.19, 7.74, 39.42], [0.58, 6.52, 36.05], [2.01, 6.52, 36.06], [0.54, 6.52, 32.67], [1.27, 7.74, 32.68], [2.56, 5.29, 42.92], [4.0, 5.29, 42.92], [2.62, 5.3, 39.42], [3.35, 6.52, 39.42], [2.74, 5.3, 36.05], [4.17, 5.3, 36.06], [2.71, 5.3, 32.66], [3.43, 6.52, 32.67], [2.56, 7.73, 42.92], [4.0, 7.73, 42.92], [2.62, 7.74, 39.42], [3.35, 8.97, 39.42], [2.74, 7.74, 36.06], [4.18, 7.74, 36.05], [2.71, 7.75, 32.68], [3.43, 8.97, 32.67]], "largest_force_eV_per_A": 0.146}, "notes_on_the_results": {"warnings": ["The Fermi level has reached r²SCAN's own conduction band, whose carriers hold it back, so the barriers are less sure. The edges are read just behind the relaxed atoms.", "A negative barrier's size isn't reliable, since the edges were corrected after the charge had settled, and the k-mesh misses the band's extremum. It means that there is little or no barrier, and that the other is about the gap.", "C has few states at its Fermi level, which its faces, strain or doping can therefore move, and it's calculated without spin–orbit coupling. On this k-mesh its slab shows a gap of 0.38 eV, within which that level is unsure, and the standard errors allow half of it."]}, "run_times": ["structure search with the learned potential PET-MAD and D3 (124 atoms): 769 s on 16 vCPUs (AMD EPYC).", "r²SCAN+rVV10 potentials and edges of a bulk crystal in our DFT code (2 atoms): 6 s on 16 vCPUs (Intel Xeon).", "HSE06 band edges of a bulk crystal in our DFT code (2 atoms): 11 s on 16 vCPUs (Intel Xeon).", "r²SCAN+rVV10 relaxation of a slab in our DFT code, 3 runs (44 to 124 atoms): 34 to 862 s each on 16 vCPUs (AMD EPYC).", "r²SCAN+rVV10 single point of a slab in our DFT code (124 atoms): 982 s on 60 vCPUs (Intel Xeon).", "r²SCAN+rVV10 single point of a slab in our DFT code, 2 runs (44 to 80 atoms): 125 to 210 s each on 16 vCPUs (AMD EPYC)."]}